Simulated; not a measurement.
{"formula": "Y3NiSn7", "space_group": "Amm2", "property": "orbital make-up of the electronic states", "method": {"name": "r²SCAN, with Löwdin's projections of the states", "program": "our DFT code", "known_error": "In our tests on 61 crystals, our DFT code and VASP agreed within 0.05 eV on a centre and 1 point on a share nine times in ten, but another choice of orbitals often changes a share by 10 to 60% of itself, and typically moves a centre by 0.1 eV, or by 0.3 for an early metal's d and 0.7 for a metal's p."}, "notes": ["Our DFT code projects the states on free atoms' orbitals, made orthogonal by Löwdin's method, and our own script averages over energy, so counts and shares are approximate.", "A shell's centre is the mean energy of the middle 80% of its filled states, over all its element's atoms, and its marks are the means around their 10% and 90% points. Its count includes its share of the bonds, so a formally empty shell has one too.", "Energies are from the Fermi level, and states are counted down to −12 eV, or −17 for Y 4d, Sn 5s and Sn 5p. A shell may have gaps between its marks, so its centre is a mean and needn't be a level. Weight in a distant band can pull a mark far out, and the centre too.", "Densities of states are of both spins, and are converged to about 5%, except beside narrow peaks and in dips. Those at the Fermi level are averaged over about 0.1 eV, so beside a steep edge they take in its tail.", "The rest of the states lies in shells that aren't named, such as most elements' outer s, or in no orbital, as between the atoms. Most metals' empty p shells aren't projected on, so their neighbours' counts and shares take in part of that weight.", "The d shell of Y is wide enough to take in part of the neighbours' states, so its weight in the filled states and at the Fermi level can be too high.", "These states are calculated without spin–orbit coupling, which would split Sn 5p."], "structure": {"cell": {"a": 4.49, "b": 4.466, "c": 26.874}, "sites": [["Y", "2a", 0, 0, 0], ["Y", "2a", 0, 0, 0.372], ["Y", "2b", 0.5, 0, 0.6861], ["Ni", "2b", 0.5, 0, 0.5559], ["Sn", "2a", 0, 0, 0.1877], ["Sn", "2a", 0, 0, 0.5961], ["Sn", "2a", 0, 0, 0.7811], ["Sn", "2b", 0.5, 0, 0.0961], ["Sn", "2b", 0.5, 0, 0.2815], ["Sn", "2b", 0.5, 0, 0.4646], ["Sn", "2b", 0.5, 0, 0.8945]], "relaxed_in": "r²SCAN", "starting_structure": "a guess, made by putting other elements into another crystal's structure, and relaxing or resizing it with learned potentials"}, "values": {"filled_shells": {"Y 4d": {"electrons_per_atom": 2.2, "centre_eV": -2.44, "lower_mark_eV": -7.4, "upper_mark_eV": -0.4}, "Ni 3d": {"electrons_per_atom": 9.0, "centre_eV": -2.36, "lower_mark_eV": -3.6, "upper_mark_eV": -1.2}, "Sn 5s": {"electrons_per_atom": 1.4, "centre_eV": -7.47, "lower_mark_eV": -10.0, "upper_mark_eV": -2.8}, "Sn 5p": {"electrons_per_atom": 2.7, "centre_eV": -3.14, "lower_mark_eV": -7.5, "upper_mark_eV": -0.9}}, "states_at_the_fermi_level_per_eV_per_atom": 0.38, "mean_states_per_eV_per_atom_in_ranges_from_the_fermi_level": {"−1.5 to 0 eV": 0.51, "−0.3 to 0 eV": 0.41, "0 to 0.3 eV": 0.34, "0 to 1.5 eV": 0.49}, "shares_at_the_fermi_level_percent": {"Sn 5p": 43, "Y 4d": 33, "Sn 5s": 10, "Ni 3d": 9, "the rest": 4}, "states_at_the_fermi_level_per_eV_per_atom_of_its_element": {"Y 4d": 0.46, "Ni 3d": 0.39, "Sn 5s": 0.062, "Sn 5p": 0.26}}, "ground_state": {"method": "r²SCAN", "program": "our DFT code", "energy_above_hull_meV_per_atom": 43, "magnetic_order": "none"}, "notes_on_the_results": {"notes": ["Within 1.5 eV of the Fermi level the density of states, per eV and atom and averaged over about 0.1 eV, is highest (0.79) at −1.45 eV. Within 1.5 eV of the Fermi level it is lowest (0.33) at +0.25 eV."]}, "run_times": {"this_property": ["Our DFT code, r²SCAN single point with density of states (11 atoms, 8×8×8 k-mesh, 15×15×15 k-mesh for the density of states): 3.3 min on 16 vCPUs (AMD EPYC)."]}}